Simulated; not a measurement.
{"film": "amorphous In–Ga–Zn oxide (In:Ga:Zn = 1:1:2)", "defect": "an oxygen vacancy", "series": "Oxygen vacancies in amorphous In–Ga–Zn oxide (In:Ga:Zn = 1:1:2), from site to site", "method": "Plane-wave PAW DFT in our DFT code, at the one k-point (¼, ¼, ¼) and at the film's own fixed lattice. r²SCAN found the structures, with the middle of a smooth cutoff at 330 eV in the searches and then at 540 eV. HSE06, DD-PBE0 and HISS are single points at those structures, at 510 eV. DD-PBE0 has 1/ε∞ = 0.28 of exact exchange, by the film's calculated ε∞, and HISS is a double range-separated hybrid. An even number of electrons was relaxed without spin, and then tested for a lower magnetic state in r²SCAN, but in the hybrids only at saddles with a narrow gap. \"HSE06, relaxed\" is no single point, but has each structure converged again in HSE06. At each charge DFT relaxed starting structures about the site, and for a full shell that stayed there a learned potential proposed more. The lowest form at the site was taken, which needn't be the lowest in the cell. Where hops were searched, it then settled, step by step, into any lower minimum that it reaches with its electrons kept, either over less than 0.2 eV or, if that minimum is no hop away, by a way no higher than its lowest hop. Values are for the settled form unless they say otherwise. A vacancy lies at that O site of the perfect film which is left over when all O are matched to those by the least movement, so it can move while trapped electrons stay on some of the same metals. An ionised one often settles at another site, and its main level then includes that move. Annealing, which wasn't done, would let an ionised one find lower sites and the glass close up further about it, and so raise its levels. A hop moves an O or H by over 1.5 Å to another site, or changes what an H is bonded to. It keeps any trapped electrons at every minimum and saddle on its way, and in r²SCAN has a barrier back of at least 0.15 eV. Its barrier is r²SCAN's highest saddle over the start, with no zero-point energy or correction for images. Where it has several, those within 0.1 eV of that one were tested too, and some lower ones, as where its prefactor is large. Its rate adds the waiting time over any of them that lengthens the wait by a quarter or more in some method. An untested one may still be the slowest. A rate is along that one way, and counts no time in any minimum but the start. A hop's end may fall further. A single hop may be undone, so these aren't the activation energies of diffusion. Climbing-image nudged elastic bands (NEBs) ran towards the likeliest neighbouring minima. A saddle was sought at each hump, and any that converged was relaxed down both sides, until saddles, or NEBs with no hump, joined the two ends, or a few rounds had run. The lowest hops found are given, with each sort of end in turn. Rates are from harmonic transition-state theory with quantum modes and no thermal expansion, times Skodje and Truhlar's tunnelling factor for a parabolic barrier. A prefactor is one saddle's rate divided by exp(−barrier/kT), so it includes the zero-point energy, which the barrier leaves out. Every method's rate has r²SCAN's prefactor, in which any other mode within 15 cm⁻¹ of zero counts as 15. The modes are the whole cell's, at the lower cutoff. Structures and charges are r²SCAN's. In, Ga and Zn count as bonded to O within 2.65, 2.35 and 2.5 Å, and to H within 2.45, 2.2 and 2.25. A bond to O is broken or made if it passes that by 0.15 Å on both sides. Coordinates are in Å from the O, the vacant site, the H or the middle of two H.", "film's_making": "The film is modelled by 8 cubic, periodic and stoichiometric cells of 162 atoms, with no surface and no hydrogen of their own. A learned potential cooled each from a melt, at 30 K/ps from 1,900 to 700 K, at no pressure. Most compositions were cooled more slowly, but those like this one then tend to crystallise. r²SCAN relaxed the cells to zero pressure, though a cube keeps a shear stress of about 1 GPa, and aged them: it put a vacancy (neutral, and +2) or a proton at each O, or a hydride beside each metal atom, relaxed, undid that and relaxed again, and kept any form that was over 0.04 eV lower with no O–O or metal–metal bond. A wider search can still find lower ones. A sputtered or ALD film isn't made so, and its structure may differ.", "known_errors": "At 34 sites r²SCAN's search was repeated with twice the effort and another seed. Of their 50 lowest barriers, 37 stayed within 0.05 eV. The rest moved by a median of 24%, and three several-fold, mostly as the defect began in another form. At the full cutoff and with opposite finite differences, 12 hops' r²SCAN prefactors moved by 0.08 of a decade (root mean square; 20%), but the harmonic approximation itself wasn't tested. Converged again in cells eight times as large, in r²SCAN at the lower cutoff, 61 barriers moved by 0.10 eV (root mean square; 12% of their mean), and most where the defect rearranges the film widely. Nine more had saddles whose filled level lay over r²SCAN's conduction edge or within 0.3 eV of it, and at least four of those ionised. Even with their electrons kept at the defect, the nine fell by 25% on average (17% in HSE06 at those structures), and two by over 75%. At the same structures, 31 r²SCAN barriers differed in VASP by 0.05 eV (root mean square; 6%). Against the RPA at the same structures, 36 barriers of defects with H were on average 12% lower in r²SCAN, and 7 to 8% in HSE06 and DD-PBE0, while HISS's scattered by 12%. For 24 of bare vacancies, the root mean square difference was 5% in HSE06 and DD-PBE0, 10% in r²SCAN and 14% in HISS. ", "lab_check": "We found no measured barrier or rate that is known to be this defect's, so these values are unchecked. Models of films' anneals and transistors' drift that were built on like calculations have missed their tests against measurements.", "cell": {"atoms": "In18 Ga18 Zn36 O90", "side_Å": 12.79, "film's_density_g/cm³": 5.67}, "site": "cell 2, site 103 (InGaZn2), an O that was chosen at random, apart from its cell's others", "charges": [{"charge": "+2", "start": {"vacant_O_site_in_the_perfect_film": {"its_metals_(and_how_many_O_each_has)": "Ga at 1.88 Å (4 O), Zn at 2.00 Å (4 O), Zn at 2.07 Å (5 O), In at 2.28 Å (6 O)", "Bader_charge_e": -1.31, "electron's_potential_energy_over_the_mean_at_O_eV": 0.1}}, "search": "12 relaxations at neighbouring places, 36 NEBs and 39 saddles", "hops": [{"hop": "the vacancy moves", "saddles_on_the_way": 2, "film's_change": {"furthest_move": "O by 1.85 Å", "move_over_0.5_Å": "6 O, 3 Zn and 2 Ga", "bonds_broken": "2 Ga–O and 6 Zn–O", "bonds_made": "2 In–O, 2 Ga–O and 4 Zn–O"}, "saddle": {"its_unstable_mode_moves_most": "O", "moving_O's_metals": "Zn at 1.94 Å (4 O), In at 2.05 Å (5 O), Zn at 2.12 Å (5 O)", "atoms_within_3.5_Å_of_the_moving_O_xyz": "O 0.00 0.00 0.00; Zn 0.01 -1.93 0.25; In -0.11 1.23 -1.64; Zn 0.23 0.48 2.05; Ga 2.55 -0.36 0.68; O 1.29 -1.57 1.75; O 1.97 1.34 1.52; O -1.79 2.37 -0.56; O -1.56 -2.29 1.43; O -1.14 1.85 2.40; O 2.76 -1.76 -0.61; O 0.27 -3.17 -1.19; O 0.50 0.15 -3.36; Ga -2.98 -1.45 0.81; O 1.33 2.81 -1.53", "imaginary_wavenumber_cm⁻¹": 83}, "end": {"metals_about_the_emptied_site": "InZn3"}, "end_over_the_start_eV": {"r²SCAN": -0.84, "HSE06": -0.72, "DD-PBE0": -0.7, "HISS": -0.71, "HSE06, relaxed": -0.72}, "barrier_eV": {"r²SCAN": 0.34, "HSE06": 0.43, "DD-PBE0": 0.45, "HISS": 0.53, "HSE06, relaxed": 0.43}, "barrier's_range_across_methods": {"eV": 0.19, "percent_of_their_mean": 43}, "zero-point_change_eV": -0.03, "rates": {"100 °C": {"prefactor_THz": 1.1, "log10_of_the_rate_per_second": {"r²SCAN": 7.4, "HSE06": 6.2, "DD-PBE0": 5.9, "HISS": 4.9, "HSE06, relaxed": 6.2}, "range_in_decades": 2.5}, "250 °C": {"prefactor_THz": 1.0, "log10_of_the_rate_per_second": {"r²SCAN": 8.7, "HSE06": 7.9, "DD-PBE0": 7.7, "HISS": 6.9, "HSE06, relaxed": 7.8}, "range_in_decades": 1.8}, "400 °C": {"prefactor_THz": 0.96, "log10_of_the_rate_per_second": {"r²SCAN": 9.4, "HSE06": 8.8, "DD-PBE0": 8.6, "HISS": 8.0, "HSE06, relaxed": 8.7}, "range_in_decades": 1.4}}}, {"hop": "the vacancy moves", "saddles_on_the_way": 2, "film's_change": {"furthest_move": "O by 2.17 Å", "move_over_0.5_Å": "8 O, 3 Ga, 2 In and 6 Zn", "bonds_broken": "5 In–O, 2 Ga–O and 6 Zn–O", "bonds_made": "5 In–O, 2 Ga–O and 3 Zn–O"}, "saddle": {"its_unstable_mode_moves_most": "O", "moving_O's_metals": "Zn at 1.91 Å (5 O), In at 2.07 Å (5 O), Ga at 2.26 Å (5 O)", "atoms_within_3.5_Å_of_the_moving_O_xyz": "O 0.00 0.00 0.00; Zn 0.82 1.04 1.38; In -1.32 -1.55 0.41; Ga -0.88 1.83 -0.99; O 0.33 2.62 0.16; O -0.54 1.00 -2.59; Zn 2.43 -0.90 -1.16; O -0.50 -2.84 -0.95; O -2.59 1.67 -0.17; O -1.13 1.80 2.46; O -0.06 -2.54 2.07; O 0.88 0.13 3.21; O -2.75 -0.87 1.74", "imaginary_wavenumber_cm⁻¹": 104}, "end": {"metals_about_the_emptied_site": "InGaZn"}, "end_over_the_start_eV": {"r²SCAN": -1.71, "HSE06": -1.74, "DD-PBE0": -1.76, "HISS": -1.88, "HSE06, relaxed": -1.73}, "barrier_eV": {"r²SCAN": 0.64, "HSE06": 0.69, "DD-PBE0": 0.72, "HISS": 0.79, "HSE06, relaxed": 0.68}, "barrier's_range_across_methods": {"eV": 0.15, "percent_of_their_mean": 21}, "zero-point_change_eV": -0.06, "rates": {"100 °C": {"prefactor_THz": 40.0, "log10_of_the_rate_per_second": {"r²SCAN": 5.0, "HSE06": 4.3, "DD-PBE0": 3.9, "HISS": 2.9, "HSE06, relaxed": 4.4}, "range_in_decades": 2.0}, "250 °C": {"prefactor_THz": 33.0, "log10_of_the_rate_per_second": {"r²SCAN": 7.4, "HSE06": 6.9, "DD-PBE0": 6.6, "HISS": 5.9, "HSE06, relaxed": 6.9}, "range_in_decades": 1.4}, "400 °C": {"prefactor_THz": 30.0, "log10_of_the_rate_per_second": {"r²SCAN": 8.7, "HSE06": 8.3, "DD-PBE0": 8.1, "HISS": 7.6, "HSE06, relaxed": 8.4}, "range_in_decades": 1.1}}}, {"hop": "the vacancy moves", "saddles_on_the_way": 1, "film's_change": {"furthest_move": "O by 3.31 Å", "move_over_0.5_Å": "5 O, 1 Ga and 2 Zn", "bonds_broken": "4 Zn–O", "bonds_made": "1 In–O and 2 Zn–O"}, "saddle": {"its_unstable_mode_moves_most": "O", "moving_O's_metals": "Ga at 1.73 Å (3 O), Zn at 1.85 Å (5 O)", "atoms_within_3.5_Å_of_the_moving_O_xyz": "O 0.00 0.00 0.00; Ga -0.39 -1.67 0.15; Zn -0.97 1.06 -1.16; O 0.85 2.39 -0.73; O 0.88 -2.56 1.03; O 1.36 1.63 2.22; In 2.37 1.13 -1.65; O 3.12 -0.03 -0.06; O -1.96 -0.08 -2.47; O -1.75 -2.60 -0.63; Zn 2.53 -1.97 0.19; Ga 1.16 2.94 0.96; O -2.82 1.74 -0.15; Zn -0.21 1.21 3.12", "imaginary_wavenumber_cm⁻¹": 100}, "end": {"metals_about_the_emptied_site": "Ga2Zn"}, "end_over_the_start_eV": {"r²SCAN": -0.35, "HSE06": -0.35, "DD-PBE0": -0.37, "HISS": -0.43, "HSE06, relaxed": -0.35}, "barrier_eV": {"r²SCAN": 0.67, "HSE06": 0.71, "DD-PBE0": 0.72, "HISS": 0.73, "HSE06, relaxed": 0.71}, "barrier's_range_across_methods": {"eV": 0.05, "percent_of_their_mean": 8}, "zero-point_change_eV": 0.02, "rates": {"100 °C": {"prefactor_THz": 0.47, "log10_of_the_rate_per_second": {"r²SCAN": 2.6, "HSE06": 2.1, "DD-PBE0": 2.0, "HISS": 1.8, "HSE06, relaxed": 2.1}, "range_in_decades": 0.7}, "250 °C": {"prefactor_THz": 0.52, "log10_of_the_rate_per_second": {"r²SCAN": 5.2, "HSE06": 4.9, "DD-PBE0": 4.8, "HISS": 4.7, "HSE06, relaxed": 4.9}, "range_in_decades": 0.5}, "400 °C": {"prefactor_THz": 0.55, "log10_of_the_rate_per_second": {"r²SCAN": 6.7, "HSE06": 6.4, "DD-PBE0": 6.4, "HISS": 6.3, "HSE06, relaxed": 6.4}, "range_in_decades": 0.4}}}]}, {"charge": "0", "start": {"vacant_O_site_in_the_perfect_film": {"its_metals_(and_how_many_O_each_has)": "Ga at 1.88 Å (4 O), Zn at 2.00 Å (4 O), Zn at 2.07 Å (5 O), In at 2.28 Å (6 O)", "Bader_charge_e": -1.31, "electron's_potential_energy_over_the_mean_at_O_eV": 0.1}, "trapped_electrons": {"of_the_highest_filled_level": "Ga with 3 O has 21% (and gains 0.68 e), Zn with 3 O has 20% (and gains 0.49 e)", "closest_of_those_metals": "Ga–Zn at 2.45 Å, against 2.69 in the perfect film"}}, "search": "13 relaxations at neighbouring places, 12 NEBs and 14 saddles", "ionising": "It can give electrons to the conduction band. In r²SCAN the lowest such way found has its top 0.58 eV over the start. That is only an upper bound, and has no rate, since the band lies well over its true edge at this k-point.", "hops": "None with a converged saddle and its electrons trapped all the way was found within about 3.5 eV, which doesn't show that there is none."}], "note_on_the_runs": "A run of rough relaxations has up to four, with the time of all and the steps of the longest.", "run_times": ["rough r²SCAN relaxations of a search, in our DFT code, 7 runs (161 atoms): 58 to 616 s each on 8 vCPUs (AMD EPYC).", "rough r²SCAN bands, with their saddles and descents, in our DFT code, 48 runs (161 atoms): 139 to 1,637 s each on 8 vCPUs (AMD EPYC, Intel Xeon).", "r²SCAN saddle search and single point, in our DFT code, 4 runs (161 atoms): 204 to 441 s each on 8 vCPUs (AMD EPYC).", "single points in HSE06, DD-PBE0, HISS, with the search for lower states, in our DFT code, 6 runs (161 atoms): 36 to 53 s each on one H200.", "HSE06 saddle search and single point, in our DFT code, 3 runs (161 atoms): 26 to 33 s each on one H200.", "r²SCAN relaxation and single point, in our DFT code, 3 runs (161 atoms): 215 to 249 s each on 8 vCPUs (AMD EPYC).", "HSE06 relaxation and single point, in our DFT code, 3 runs (161 atoms): 19 to 23 s each on one H200.", "the whole cell's rough r²SCAN force constants, by finite differences, in our DFT code, 4 runs (161 atoms): 149 to 157 s each on one H200.", "the whole cell's rough r²SCAN force constants, by finite differences, in our DFT code (161 atoms): 189 s on one H100.", "single points in r²SCAN, HSE06, DD-PBE0, HISS, with the search for lower states, in our DFT code, 2 runs (161 atoms): 41 to 45 s each on one H100."]}